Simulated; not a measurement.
{"reaction": "BBr3 + PH3 → BBr2PH2 + HBr", "what": "Protolysis in the gas: the PH2 of PH3 takes the place of Br on B, and that leaves with its H.", "about": "One reaction of two uncharged molecules in the gas. The first is a precursor for atomic layer or chemical vapour deposition, a fragment of one or the product of its earlier exchanges, and the other a co-reactant, etchant, by-product or radical that it may meet. Such reactions run where doses overlap, and are only analogues of those on a surface. The reaction was listed by rule, so the same pair may react faster in another way, and its molecules may never have been made. Each is taken as a monomer, though some, such as BH3 and many of Al's, dimerise. Formulas show which atoms are joined, and no multiple bonds.", "method": {"program": "PySCF 2.15.1, in Gaussian basis sets with density fitting. Elements beyond Kr have scalar-relativistic core potentials, and lighter ones no relativity.", "search": "The learned potential OrbMol-v2 searched each molecule's shapes, conformers and spins. It sought the path from random guesses with the bonds half made, and by drawing the free molecules together, and followed each saddle down on both sides. Isomers of one complex are taken to interconvert freely.", "structures": "The lowest few forms of each molecule and the lowest path's saddles were relaxed in ωB97X-D3(BJ), in def2-TZVP with def2-SVP on C and H. So were that path's intermediates, and the reactants' complex and the deepest one where the potential binds them by over 34 kJ/mol, in one whole spin. That functional also gave the harmonic vibrations (by finite differences), the dipoles, the Mayer bond orders and the Hirshfeld charges, whose free atoms are spherical, spin-restricted Hartree–Fock ones.", "energies": "Single points on those structures in def2-TZVPD, with no counterpoise correction. ωB97M-V is the main method, and each molecule has the spin that is lowest in it. Open shells are unrestricted, and so is a singlet saddle, pair's complex or molecule with a partly filled d shell, where ωB97X-D3(BJ) finds that lower. Those states were tested for stability only in that functional, from which the others start. The d⁰ molecules of Cr, Ru and Os were tested too, unless a doubt says otherwise, but are taken as open shells only where all four functionals prefer that by 8 kJ/mol or more, since exact exchange favours it. Other singlet molecules are restricted and untested. r²SCAN has no exact exchange, and usually puts barriers too low. Spin–orbit coupling is left out, but for the levels of free O, OH and halogen atoms, which are from separate first-order PBE0 runs in our DFT code.", "CCSD(T)": "On restricted Hartree–Fock orbitals with a frozen core, in def2-TZVPP, plus MP2's change on going to def2-QZVPP. It isn't extrapolated to a complete basis. Transition metals' outer s and p shells, and the d shells of Ga to Br and In to I, are correlated in these valence bases with no counterpoise correction, which overbinds their saddles and complexes (by up to 26 kJ/mol, or 39%, in a few tests in MP2).", "thermal_terms": "Ideal gases at 1 bar, of rigid rotors with unscaled harmonic vibrations, each in one conformer. The entropy of modes under about 100 cm⁻¹ is damped by Grimme's formula. All the methods share these terms.", "rates": "Transition-state theory from the free reactants over each saddle, with Eckart's tunnelling. That is in series with their meeting, as hard spheres 5 Å across, and with the products' parting, by detailed balance with such a meeting (or for a single product, with its falling apart at kT/h). They're forward rates, in the limit of high pressure, with any complex in a steady state. An error of 10 kJ/mol changes one eightfold at 300 °C. The shared entropies' error can be tenfold too, and isn't in the spread."}, "known_errors": ["Against measurements on small molecules, ωB97M-V missed three of our five marks. Its reaction enthalpies are off by 7 kJ/mol on average (8%) in 27 cases with no transition metal, which passed, and by 20 (24%) in 14 with one, which missed. Its 16 rates of abstraction are off threefold on average, which passed. Its 12 other rates are off twentyfold, and their changes between like cases by 106%, which missed. The worst are its only two of transition metals: Ti(NMe2)4 with NH3 is ten million times too slow, for no known reason, and Fe(CO)4 with H2, which changes spin, 20,000 times too fast. Its 20 activation energies are off by 7 kJ/mol (42%), which missed. In that order CCSD(T), which lacks that Ti case, is off by 6%, 16%, elevenfold, eightfold and 21%. Four more cases have no calculated rate. Nearly all the rates are of silanes and germanes, and none is of Mo, W, Ru, Rh or Ir, nor of an exchange between centres, a silylation, an addition to an oxo or a transfer of O.", "In 47 random cases with a rate, most of them small, a separate search from other random starts gave one over ten times higher in 1 (2%), by 300,000 times, and over ten times lower in 2.", "DFT refines only the potential's lowest saddle for a stage, unless that fails. "], "molecules": {"BBr3": {"spin": "singlet", "reacting_bonds": ["B–Br 1.89 Å, order 1.38"], "charges_e": ["B +0.09"], "dipole_D": 0.0, "symmetry_number": 6}, "PH3": {"spin": "singlet", "reacting_bonds": ["H–P 1.42 Å, order 0.98"], "dipole_D": 0.72, "symmetry_number": 3}, "BBr2PH2": {"spin": "singlet", "reacting_bonds": ["B–P 1.89 Å, order 1.23"], "charges_e": ["B +0.05"], "dipole_D": 1.04, "symmetry_number": 1}, "HBr": {"spin": "singlet", "reacting_bonds": ["H–Br 1.42 Å, order 0.99"], "dipole_D": 0.95, "symmetry_number": 1}}, "reaction_enthalpy_at_298_K_kJ_mol": {"ωB97M-V": 46.2, "PW6B95-D3(BJ)": 45.0, "PBE0-D3(BJ)": 40.5, "r²SCAN-D4": 42.7, "CCSD(T)": 45.0, "range": "5.7 kJ/mol, 13% of their mean size", "signs": "agree"}, "of_which_zero_point_kJ_mol": -1.4, "reaction_entropy_at_298_K_J_mol_K": 8.4, "ωB97M-V_reaction_free_energy_at_1_bar_kJ_mol": {"100 °C": 43.0, "200 °C": 41.9, "300 °C": 40.7, "400 °C": 39.3}, "paths": [{"whole_spin": "singlet", "tries": 192, "path": "The lowest found. A lower one may exist.", "stages": [{"saddle_between": "the reactants' complex and the products' complex, by descents in DFT", "imaginary_mode_cm-1": "985i", "enthalpy_over_the_free_reactants_at_298_K_kJ_mol": {"ωB97M-V": 113.4, "PW6B95-D3(BJ)": 101.2, "PBE0-D3(BJ)": 81.5, "r²SCAN-D4": 84.4, "CCSD(T)": 111.6, "range": "31.9 kJ/mol, 32% of their mean size", "signs": "agree"}, "of_which_zero_point_kJ_mol": -2.2, "entropy_at_298_K_J_mol_K": -135.1, "parting": ["B–Br 2.45 Å, order 0.53", "H–P 1.73 Å, order 0.42"], "forming": ["B–P 1.94 Å, order 0.99", "H–Br 1.65 Å, order 0.53"], "other_bonds_between_the_two": ["Br–P 3.00 Å, order 0.13"], "charge_on_the_first_reactants_atoms_e": -0.22, "structure_Å": "Br 0.00 0.00 0.00; B 1.32 -1.06 -0.92; Br 2.07 -2.59 -0.03; Br 3.17 0.50 -1.34; P 1.08 -1.06 -2.85; H 2.21 0.25 -2.67; H -0.27 -1.32 -3.13; H 1.71 -2.22 -3.33"}], "lowest_complexes_found": [{"what": "the reactants' complex", "enthalpy_over_the_free_reactants_at_298_K_kJ_mol": {"ωB97M-V": -41.9, "PW6B95-D3(BJ)": -44.3, "PBE0-D3(BJ)": -58.9, "r²SCAN-D4": -47.2, "range": "17.0 kJ/mol, 35% of their mean size", "signs": "agree"}, "entropy_at_298_K_J_mol_K": -151.9, "parting": ["B–Br 1.98 Å, order 1.17", "H–P 1.40 Å, order 0.94"], "forming": ["B–P 1.94 Å, order 0.88", "H–Br 3.45 Å, order 0.00"], "charge_on_the_first_reactants_atoms_e": -0.41}]}], "rates": {"°C": [100, 200, 300, 400], "log10_rate_constant_cm3_per_molecule_and_s": {"ωB97M-V": [-29.1, -25.7, -23.4, -21.8], "PW6B95-D3(BJ)": [-27.4, -24.3, -22.3, -20.8], "PBE0-D3(BJ)": [-24.6, -22.2, -20.5, -19.3], "r²SCAN-D4": [-25.0, -22.5, -20.8, -19.5], "CCSD(T)": [-28.8, -25.5, -23.3, -21.6], "range": [4.5, 3.5, 2.9, 2.5]}, "ωB97M-V_log10_chance_per_collision": [-19.7, -16.4, -14.1, -12.5], "ωB97M-V_limited_at_300_°C_by": "a saddle", "ωB97M-V_tunnelling_factor_at_the_highest_saddle": [2.0, 1.5, 1.3, 1.2]}, "run_times": ["search over shapes, conformers and spins, with the learned potential OrbMol-v2, 4 runs (2 to 6 atoms): 14 to 18 s each on 4 vCPUs (AMD EPYC, Intel Xeon).", "ωB97X-D3(BJ) relaxations and vibrations, and single points in four functionals, in PySCF, 2 runs (4 to 6 atoms): 130 to 189 s each on 8 vCPUs (AMD EPYC).", "ωB97X-D3(BJ) relaxations and vibrations, and single points in four functionals, in PySCF, 2 runs (2 to 4 atoms): 10 to 21 s each on 4 vCPUs (AMD EPYC).", "search for a reaction's path, with the learned potential OrbMol-v2, 2 runs (8 atoms): 175 to 292 s each on 16 vCPUs (AMD EPYC).", "ωB97X-D3(BJ) saddle search and vibrations, and single points in four functionals, in PySCF (8 atoms): 1,486 s on 8 vCPUs (AMD EPYC).", "ωB97X-D3(BJ) relaxation of a complex, its vibrations, and single points in four functionals, in PySCF (8 atoms): 455 s on 8 vCPUs (AMD EPYC).", "CCSD(T) in a triple-zeta basis, and MP2 in that and a quadruple-zeta one, in PySCF (8 atoms): 440 s on 16 vCPUs (AMD EPYC).", "CCSD(T) in a triple-zeta basis, and MP2 in that and a quadruple-zeta one, in PySCF, 2 runs (4 to 6 atoms): 186 to 259 s each on 8 vCPUs (AMD EPYC).", "CCSD(T) in a triple-zeta basis, and MP2 in that and a quadruple-zeta one, in PySCF, 2 runs (2 to 4 atoms): 6 to 7 s each on 4 vCPUs (AMD EPYC)."]}